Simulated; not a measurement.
{"series": "Adsorption of single atoms on bare anatase TiO₂(001)", "what_changes": "the element", "about": "These values are gathered from the members' own records, and the series may have further members that aren't given here. A pair of members is compared in the methods that have both. The methods disagree on it if two put it in opposite orders, each by more than any stated margin, and it's otherwise too close to tell if one is within that margin. Signs are counted likewise. A percentage is null where the mean size is within the margin. Agreement between methods doesn't show that they're right.", "quantities": [{"quantity": "adsorption energy, in eV", "methods_and_checks": ["Plane-wave PAW DFT, with one adsorbate in a periodic slab's cell. A learned potential proposed the poses, r²SCAN+rVV10 relaxed the best, and the other functionals took its lowest structure, which they relaxed again on metals and left as it was elsewhere, so another form may be lower in them. Each value is for the lowest structure found in which the adsorbate stays whole, counted from the clean slab and the free adsorbate, and is negative for binding. A member that reacted in every start, or in effect in its lowest structure, is missing. Reactions weren't searched for and no barrier was calculated, so a member with no remark on a lower product may be only metastable too. Members can also differ in their cell, as each one's coverage shows, and unlike surfaces in their slab's thickness and in how fully they're ended."], "members": [{"member": "H", "note": "0.8 per nm²; H bonded to the surface's O at 0.97 Å; counted from a metastable form of the clean slab; this state may have a partly filled band, so its energy may depend more than usual on the coverage; its class is unchecked against measurements; its own record has a doubt", "r²SCAN+rVV10": -2.88, "rev-vdW-DF2": -2.9, "RPBE-D3": -2.7, "HSE06-D3": -2.62}, {"member": "N", "note": "0.8 per nm²; N bonded to the surface's Ti at 1.87 Å, with 1 Ti–O bond of the slab opened; counted from a metastable form of the clean slab; its class is unchecked against measurements", "r²SCAN+rVV10": -2.86, "rev-vdW-DF2": -3.21, "RPBE-D3": -2.95, "HSE06-D3": -2.92, "ωB97M-V": -2.52}, {"member": "O", "note": "0.8 per nm²; O bonded to the surface's Ti at 1.82 Å, with 1 Ti–O bond of the slab opened; counted from a metastable form of the clean slab; its class is unchecked against measurements", "r²SCAN+rVV10": -2.98, "rev-vdW-DF2": -3.28, "RPBE-D3": -2.81, "HSE06-D3": -2.8, "ωB97M-V": -2.63}, {"member": "F", "note": "0.8 per nm²; F bonded to the surface's Ti at 1.78 Å, with 1 Ti–O bond of the slab opened; counted from a metastable form of the clean slab; its class is unchecked against measurements", "r²SCAN+rVV10": -3.12, "rev-vdW-DF2": -3.05, "RPBE-D3": -2.84, "HSE06-D3": -3.02, "ωB97M-V": -2.91}, {"member": "Cl", "note": "0.8 per nm²; Cl bonded to the surface's Ti at 2.43 Å, with 4 Ti–O bonds of the slab opened; counted from a metastable form of the clean slab; its class is unchecked against measurements", "r²SCAN+rVV10": -1.77, "rev-vdW-DF2": -1.5, "RPBE-D3": -1.33, "HSE06-D3": -1.81, "ωB97M-V": -1.37}], "agreement": {"margin": 0.05, "all methods": {"on_each_member's_sign": {"agree": 5, "disagree": 0}, "on_each_pair's_order": {"agree": 6, "disagree": 3, "too_close_to_tell": 1}}, "rev-vdW-DF2 against r²SCAN+rVV10": {"on_each_member's_sign": {"agree": 5, "disagree": 0}, "on_each_pair's_order": {"agree": 7, "disagree": 2, "too_close_to_tell": 1}, "mean_difference": -0.066, "mean_absolute_difference_as_percent_of_the_mean_size": 7.4, "mean_absolute_difference_in_changes_between_members_as_percent_of_their_mean_size": 57.1}, "RPBE-D3 against r²SCAN+rVV10": {"on_each_member's_sign": {"agree": 5, "disagree": 0}, "on_each_pair's_order": {"agree": 6, "disagree": 2, "too_close_to_tell": 2}, "mean_difference": 0.196, "mean_absolute_difference_as_percent_of_the_mean_size": 8.5, "mean_absolute_difference_in_changes_between_members_as_percent_of_their_mean_size": 41.5}, "HSE06-D3 against r²SCAN+rVV10": {"on_each_member's_sign": {"agree": 5, "disagree": 0}, "on_each_pair's_order": {"agree": 8, "disagree": 1, "too_close_to_tell": 1}, "mean_difference": 0.088, "mean_absolute_difference_as_percent_of_the_mean_size": 4.7, "mean_absolute_difference_in_changes_between_members_as_percent_of_their_mean_size": 30.5}, "ωB97M-V against r²SCAN+rVV10": {"on_each_member's_sign": {"agree": 4, "disagree": 0}, "on_each_pair's_order": {"agree": 6, "disagree": 0}, "mean_difference": 0.325, "mean_absolute_difference_as_percent_of_the_mean_size": 12.1, "mean_absolute_difference_in_changes_between_members_as_percent_of_their_mean_size": 13.9}}}]}